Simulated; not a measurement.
{"series": "The slip by 1/2[1 -1 0] on (1 1 0) in rock-salt TiN, by biaxial strain", "what_changes": "the biaxial strain", "about": "These values are gathered from the members' own records, and the series may have further members that aren't given here. A pair of members is compared in the methods that have both. The methods disagree on it if two put it in opposite orders, each by more than any stated margin, and it's otherwise too close to tell if one is within that margin. Signs are counted likewise. A percentage is null where the mean size is within the margin. Agreement between methods doesn't show that they're right.", "quantities": [{"quantity": "the highest energy on the straight path, in mJ/m²", "methods_and_checks": [{"for": ["−2% of biaxial strain", "+2% of biaxial strain"], "about": "r²SCAN relaxed a member in the DFT code, with plane waves and PAW, and any other functional is a single point on that structure, scaled to its own volume but for HSE06 and TASK. The strain lies in the fault's plane, and the crystal is free along the normal. The energy of slip hasn't been checked against measurements. The effect of strain or of carriers hasn't been checked against measurements."}, {"for": ["none"], "about": "r²SCAN relaxed a member in the DFT code, with plane waves and PAW, and any other functional is a single point on that structure, scaled to its own volume but for HSE06 and TASK. The energy of slip hasn't been checked against measurements."}], "members": [{"member": "−2% of biaxial strain", "r2SCAN": 1559.0, "PBEsol": 1644.0, "RPBE": 1292.0, "LDA": 1763.0}, {"member": "none", "r2SCAN": 1446.0, "PBEsol": 1549.0, "RPBE": 1191.0, "LDA": 1667.0}, {"member": "+2% of biaxial strain", "r2SCAN": 1304.0, "PBEsol": 1420.0, "RPBE": 1066.0, "LDA": 1536.0}], "agreement": {"margin": 5.0, "all methods": {"on_each_member's_sign": {"agree": 3, "disagree": 0}, "on_each_pair's_order": {"agree": 3, "disagree": 0}}, "PBEsol against r2SCAN": {"on_each_member's_sign": {"agree": 3, "disagree": 0}, "on_each_pair's_order": {"agree": 3, "disagree": 0}, "mean_difference": 101.0, "mean_absolute_difference_as_percent_of_the_mean_size": 7.1, "mean_absolute_difference_in_changes_between_members_as_percent_of_their_mean_size": 12.2}, "RPBE against r2SCAN": {"on_each_member's_sign": {"agree": 3, "disagree": 0}, "on_each_pair's_order": {"agree": 3, "disagree": 0}, "mean_difference": -253.0, "mean_absolute_difference_as_percent_of_the_mean_size": 17.6, "mean_absolute_difference_in_changes_between_members_as_percent_of_their_mean_size": 11.4}, "LDA against r2SCAN": {"on_each_member's_sign": {"agree": 3, "disagree": 0}, "on_each_pair's_order": {"agree": 3, "disagree": 0}, "mean_difference": 219.0, "mean_absolute_difference_as_percent_of_the_mean_size": 15.2, "mean_absolute_difference_in_changes_between_members_as_percent_of_their_mean_size": 11.0}}}]}